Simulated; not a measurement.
{"formula": "V2Te9", "space_group": "C2/c", "property": "magnetic ordering temperature, exchange couplings and magnons", "method": {"name": "r²SCAN linear response, with a classical Monte Carlo", "program": "The DFT code and UppASD 6.0.2"}, "notes": ["The spins are turned slightly, with all the electrons free to relax, and the energy is mapped on E = −Σ J e·e over pairs of unit vectors, so a positive J favours parallel spins.", "The Curie–Weiss temperature is much rougher than an ordering temperature, and can have the wrong sign where couplings compete.", "A coupling's neighbours are the number of such pairs that an atom of its first site has, on average.", "With the same couplings, quantum spins S would have mean-field and Curie–Weiss temperatures (S + 1)/S times as large as these classical ones.", "An element's sites are numbered as they come in the structure.", "The values leave out spin–orbit coupling.", "The remaining notes are on the crystal's structure and ground state.", "Without a U, the gap in r²SCAN+rVV10 of a compound with moments on an open d shell can be several times too narrow.", "r²SCAN+rVV10 can choose the wrong magnetic order, or give one to a crystal that really has none."], "structure": {"cell": {"a": 11.591, "b": 13.479, "c": 8.926, "beta": 93.46}, "sites": [["V", "8f", 0.1244, 0.2348, 0.4126], ["Te", "4e", 0, 0.086, 0.25], ["Te", "8f", 0.0648, 0.1515, 0.9484], ["Te", "8f", 0.1009, 0.3202, 0.1185], ["Te", "8f", 0.1637, 0.3362, 0.684], ["Te", "8f", 0.2469, 0.4163, 0.4386]], "relaxed_in": "r²SCAN+rVV10", "starting_structure": "a guess, made by putting other elements into another crystal's structure, and relaxing or resizing it with learned potentials"}, "values": {"neel_temperature_K": null, "mean_field_temperature_K": 380, "curie_weiss_temperature_K": -353, "model_keeps_the_order": true, "magnon_bandwidth_meV": 115, "mean_spins_by_hirshfeld_partitioning_μB": {"V": 1.52}, "chief_couplings": [{"pair": "V–V", "distance_Å": 3.24, "neighbours": 1, "spins": "opposed", "J_meV": -78.4}, {"pair": "V–V", "distance_Å": 3.97, "neighbours": 1, "spins": "parallel", "J_meV": 9.9}, {"pair": "V–V", "distance_Å": 8.89, "neighbours": 2, "spins": "opposed", "J_meV": -2.6}, {"pair": "V–V", "distance_Å": 8.89, "neighbours": 2, "spins": "opposed", "J_meV": 0.0}, {"pair": "V–V", "distance_Å": 8.92, "neighbours": 1, "spins": "opposed", "J_meV": -13.2}, {"pair": "V–V", "distance_Å": 8.92, "neighbours": 2, "spins": "parallel", "J_meV": -0.2}]}, "ground_state": {"method": "r²SCAN+rVV10", "program": "dft", "energy_above_hull_meV_per_atom": 89, "magnetic_order": "antiferromagnetic"}, "notes_on_the_results": {"notes": ["In this calculation it is an insulator, with a gap of 0.55 eV. That is judged on a k-mesh, between whose points so narrow a gap may close. The moment on Te3 (0.13 μB) counts as induced, and not as a spin. Induced moments are by Hirshfeld's partitioning. The spins of V are given the atoms' own moments, by Hirshfeld's partitioning, since the DFT code's figure for the moment that turns with each is much smaller, or of the other sign. The magnons depend on that choice, and are rough.", "All of one atom's couplings add up to: V +98.1 meV. In such a sum each counts as positive where it favours this order. The model fades them out between 7 and 14 Å, and each sum is of the faded ones, though the chief couplings are given whole. In the model, parallel spins lie 95 meV per spin above this order, with the structure held.", "This order isn't quite stable in the model, but cooling it in UppASD finds nothing that is lower by a thousandth of its energy. But the DFT code, with all the couplings that its k-mesh gives and none faded out, warned that the order is unstable. So it is doubtful that the order holds, though the model keeps it.", "In a classical Monte Carlo (UppASD) it orders at 91 K, against 380 K in mean field. In one direction the order has next to no stiffness, so the Monte Carlo's figure depends much on the shape of the sample that was simulated, and isn't given as a value.", "The magnons are from linear spin-wave theory without anisotropy, and long waves travel at 71 km/s in the fastest direction. The long waves' speed in the slowest direction couldn't be settled. But the long waves depend too much on distant couplings for that to be given as a value.", "The response is on a k-mesh of 24 points, with a smearing of 0.05 eV."]}, "run_times": {"this_property": ["r²SCAN single point (44 atoms, 12 k-points, spin-polarised, light settings): 28 s on 16 vCPUs (AMD EPYC).", "r²SCAN single point with exchange couplings (44 atoms, 24 k-points, spin-polarised): 8.1 min on 60 vCPUs (Intel Xeon).", "UppASD, classical Heisenberg Monte Carlo temperature scan with the model's ground state and spin waves (8 spins and 228 couplings per cell, supercells of some thousands of spins): 2.1 min on 2 vCPUs (AMD EPYC).", "Together these used 8.3 vCPU-hours."]}}